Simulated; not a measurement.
{"formula": "FrHg3F7", "space_group": "C2/m", "property": "Bader charges", "method": {"name": "r²SCAN, with Bader's analysis of the density", "program": "our DFT code", "known_error": "In our tests on over 100 crystals, our DFT code's and VASP's mean charges of an element differed by 0.01 e in the median, and by about 0.3 e at most, in perchlorates, where our DFT code's match a calculation with all the electrons."}, "notes": ["A Bader charge is not an oxidation state: in a salt it's usually smaller, and in an alloy it also counts how the atoms share the space.", "Our own script averages the atoms' charges, and gives any maximum of the density on a bond between two like atoms of a non-metal or metalloid to those atoms.", "The values leave out spin–orbit coupling.", "The remaining notes are on the crystal's structure and ground state.", "Nearly all the compounds of Fr from which the hull is built are copies of like elements' compounds, so a missing competing phase is likelier than usual.", "The gap of a halide in r²SCAN is typically 25 to 35% too narrow, by our tests.", "With spin–orbit coupling a gap in r²SCAN is usually too narrow, so it needn't be nearer the real one than the gap without."], "structure": {"cell": {"a": 7.452, "b": 8.507, "c": 6.143, "beta": 106.3}, "sites": [["Fr", "2a", 0, 0, 0], ["Hg", "2b", 0, 0.5, 0], ["Hg", "4h", 0, 0.265, 0.5], ["F", "2c", 0, 0, 0.5], ["F", "4i", 0.3856, 0, 0.2865], ["F", "8j", 0.1791, 0.2995, 0.2521]], "relaxed_in": "r²SCAN", "starting_structure": "a guess, made by putting other elements into another crystal's structure, with its cell estimated from like compounds, by learned potentials and a fit to DFT's volumes"}, "values": {"mean_charges_e": {"Fr": 0.96, "Hg": 1.32, "F": -0.7}, "mean_basin_volumes_Å3": {"Fr": 34.0, "Hg": 18.2, "F": 14.1}}, "ground_state": {"method": "r²SCAN", "program": "our DFT code", "energy_above_hull_meV_per_atom": 61, "magnetic_order": "none"}, "run_times": {"this_property": ["Our DFT code, r²SCAN single point with Bader charges (11 atoms, 200 k-points): 37 s on 4 vCPUs (Intel Xeon)."]}}